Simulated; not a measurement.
{"series": "Paramagnetic defects on a site of C in 4H-SiC, at the charge +2", "what_changes": "what is there (a small v is a vacancy)", "about": "These values are gathered from the members' own records, and the series may have further members that aren't given here. A pair of members is compared in the methods that have both. The methods disagree on it if two put it in opposite orders, each by more than any stated margin, and it's otherwise too close to tell if one is within that margin. Signs are counted likewise. A percentage is null where the mean size is within the margin. Agreement between methods doesn't show that they're right.", "quantities": [{"quantity": "the principal hyperfine coupling of ¹³C, for the shell and along the axis where it's largest in HSE06, in MHz", "methods_and_checks": ["These are calculated by DFT in VASP, in HSE06, a dielectric-dependent PBE0, r²SCAN and PBEsol, all at HSE06's static structure, with no spin–orbit coupling. Even in the hybrids, a small isotropic part can be off by tens of per cent or more for that reason, as each record's tests on radicals show. Each cell has one k-point. For the same spin density a coupling goes as 1/S. Against measured couplings, HSE06's median error in size was 7% for nuclei other than transition-metal guests' own, which passed our check, and 39% for those, which missed it: d³ and d⁵ ions were too small, and the d⁷ and d⁸ ions of Co, Ni and Cu too large."], "members": [{"member": "Cl_C, S = 1/2", "note": "on the hexagonal site of C. In PBEsol this coupling differs between the one k-point and a mesh by 10% of the larger.", "HSE06": 30.0, "DD-PBE0": 29.3, "r²SCAN": 33.2, "PBEsol": 26.8}, {"member": "F_C, S = 1/2", "note": "on the quasi-cubic site of C; never the lowest charge. In PBEsol this coupling differs between the one k-point and a mesh by 26% of the larger.", "HSE06": 18.3, "DD-PBE0": 18.8, "r²SCAN": 18.8, "PBEsol": 20.5}], "agreement": {"margin": 1.0, "all methods": {"on_each_member's_sign": {"agree": 2, "disagree": 0}, "on_each_pair's_order": {"agree": 1, "disagree": 0}}, "DD-PBE0 against HSE06": {"on_each_member's_sign": {"agree": 2, "disagree": 0}, "on_each_pair's_order": {"agree": 1, "disagree": 0}, "mean_difference": -0.1, "mean_absolute_difference_as_percent_of_the_mean_size": 2.5, "mean_absolute_difference_in_changes_between_members_as_percent_of_their_mean_size": 10.3}, "r²SCAN against HSE06": {"on_each_member's_sign": {"agree": 2, "disagree": 0}, "on_each_pair's_order": {"agree": 1, "disagree": 0}, "mean_difference": 1.85, "mean_absolute_difference_as_percent_of_the_mean_size": 7.7, "mean_absolute_difference_in_changes_between_members_as_percent_of_their_mean_size": 23.1}, "PBEsol against HSE06": {"on_each_member's_sign": {"agree": 2, "disagree": 0}, "on_each_pair's_order": {"agree": 1, "disagree": 0}, "mean_difference": -0.5, "mean_absolute_difference_as_percent_of_the_mean_size": 11.2, "mean_absolute_difference_in_changes_between_members_as_percent_of_their_mean_size": 46.2}}}, {"quantity": "the principal hyperfine coupling of ²⁹Si, for the shell and along the axis where it's largest in HSE06, in MHz", "methods_and_checks": ["These are calculated by DFT in VASP, in HSE06, a dielectric-dependent PBE0, r²SCAN and PBEsol, all at HSE06's static structure, with no spin–orbit coupling. Even in the hybrids, a small isotropic part can be off by tens of per cent or more for that reason, as each record's tests on radicals show. Each cell has one k-point. For the same spin density a coupling goes as 1/S. Against measured couplings, HSE06's median error in size was 7% for nuclei other than transition-metal guests' own, which passed our check, and 39% for those, which missed it: d³ and d⁵ ions were too small, and the d⁷ and d⁸ ions of Co, Ni and Cu too large."], "members": [{"member": "Cl_C, S = 1/2", "note": "on the hexagonal site of C", "HSE06": -215.0, "DD-PBE0": -198.0, "r²SCAN": -230.0, "PBEsol": -165.0}, {"member": "F_C, S = 1/2", "note": "on the quasi-cubic site of C; never the lowest charge", "HSE06": -159.0, "DD-PBE0": -153.0, "r²SCAN": -208.0, "PBEsol": -136.0}], "agreement": {"margin": 1.0, "all methods": {"on_each_member's_sign": {"agree": 2, "disagree": 0}, "on_each_pair's_order": {"agree": 1, "disagree": 0}}, "DD-PBE0 against HSE06": {"on_each_member's_sign": {"agree": 2, "disagree": 0}, "on_each_pair's_order": {"agree": 1, "disagree": 0}, "mean_difference": 11.5, "mean_absolute_difference_as_percent_of_the_mean_size": 6.1, "mean_absolute_difference_in_changes_between_members_as_percent_of_their_mean_size": 19.6}, "r²SCAN against HSE06": {"on_each_member's_sign": {"agree": 2, "disagree": 0}, "on_each_pair's_order": {"agree": 1, "disagree": 0}, "mean_difference": -32.0, "mean_absolute_difference_as_percent_of_the_mean_size": 17.1, "mean_absolute_difference_in_changes_between_members_as_percent_of_their_mean_size": 60.7}, "PBEsol against HSE06": {"on_each_member's_sign": {"agree": 2, "disagree": 0}, "on_each_pair's_order": {"agree": 1, "disagree": 0}, "mean_difference": 36.5, "mean_absolute_difference_as_percent_of_the_mean_size": 19.5, "mean_absolute_difference_in_changes_between_members_as_percent_of_their_mean_size": 48.2}}}]}